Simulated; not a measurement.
{"series": "Wet etching by H₂O₂ with HF, as an oxidant, with 3 further water molecules: Ge–H, with H or SiH₃ on the centre", "what_changes": "the number of SiH₃ groups on the centre", "about": "These values are gathered from the members' own records, and the series may have further members that aren't given here. A pair of members is compared in the methods that have both. The methods disagree on it if two put it in opposite orders, each by more than any stated margin, and it's otherwise too close to tell if one is within that margin. Signs are counted likewise. A percentage is null where the mean size is within the margin. Agreement between methods doesn't show that they're right.", "quantities": [{"quantity": "the free-energy barrier at 25 °C, in kJ/mol, as the largest rise from the separate reactants, their complex or an intermediate", "methods_and_checks": ["Each cluster is a free molecule, whose name gives the bond that breaks after a dash, or as atoms 1 and 2 of its SMILES, and one step's rate isn't a film's etch rate. The functionals' values are def2-TZVPD single points by PySCF 2.15.1, in SMD water unless another continuum is named, on B3LYP-D4's structures, which a learned potential proposed, and with B3LYP-D4's vibrations. Any CCSD(T) is Psi4 1.11's DLPNO, with MP2's correction to the basis limit and ωB97M-V's solvation. The separate reactants are the cluster alone, and the etchant with its waters, each at 1 mol/L but for water, which is pure. Every method's barrier is along the path whose top is the lowest found by ωB97M-V, though it may start from a minimum beside that path, and every method's highest free energy is on that same path, which needn't be the lowest by the other methods. These calculations missed their check against measurements. ωB97M-V's barriers are 13 kJ/mol (17%) off on average for molecules in water, and order 49 of 53 clearly different pairs rightly, but its differences are about as far off as the measured ones are large. Against films' etch rates it's 27 kJ/mol (30%) off for Si, Ge and their compounds, and 44 (54%) too low for metals' oxides. It orders only 24 of 35 clear pairs of films rightly, and wrongly makes nitride faster than silica in dilute HF, and Ge slower than Si in H₂O₂.", "In our oxidations by peroxides, ωB97M-V is on average 14 kJ/mol (about 12% of the barrier) above CCSD(T) at 100 highest saddles whose O–O is over 1.7 Å, by up to 49, but on average level with it at 292 shorter ones. So a barrier with a long O–O is probably too high, and its choice between two mechanisms with unlike O–O lengths is unreliable.", "The products' complex is the lowest oxidised form that was found, which may lie further steps beyond the last saddle.", "The etchant's parts start together, and the cost of bringing them together from a dilute bath is left out."], "members": [{"member": "GeH₃–H", "note": "Oxidation in one step. Its zero leaves out the coming together of HF and H₂O₂ from a dilute bath, whose free energy is +10 kJ/mol by ωB97M-V at 1 mol/L, from three waters round each. Its record lists a doubt.", "ωB97M-V": 154.2, "PBE0-D3(BJ)": 122.3, "r²SCAN-D4": 85.7, "LC-ωPBE-D3(BJ)": 173.7, "CCSD(T)": 135.6, "ωB97M-V in C-PCM": 162.1}, {"member": "GeH₂(SiH₃)–H", "note": "Oxidation in one step. Its zero leaves out the coming together of HF and H₂O₂ from a dilute bath, whose free energy is +10 kJ/mol by ωB97M-V at 1 mol/L, from three waters round each. Its record lists a doubt.", "ωB97M-V": 152.7, "PBE0-D3(BJ)": 120.7, "r²SCAN-D4": 84.4, "LC-ωPBE-D3(BJ)": 171.5, "ωB97M-V in C-PCM": 161.2}, {"member": "GeH(SiH₃)₂–H", "note": "Oxidation in one step. Its zero leaves out the coming together of HF and H₂O₂ from a dilute bath, whose free energy is +10 kJ/mol by ωB97M-V at 1 mol/L, from three waters round each. Its record lists a doubt.", "ωB97M-V": 148.4, "PBE0-D3(BJ)": 116.9, "r²SCAN-D4": 80.9, "LC-ωPBE-D3(BJ)": 167.3, "ωB97M-V in C-PCM": 156.2}, {"member": "Ge(SiH₃)₃–H", "note": "Oxidation in one step. Its zero leaves out the coming together of HF and H₂O₂ from a dilute bath, whose free energy is +10 kJ/mol by ωB97M-V at 1 mol/L, from three waters round each. Its record lists a doubt.", "ωB97M-V": 146.5, "PBE0-D3(BJ)": 114.5, "r²SCAN-D4": 78.7, "LC-ωPBE-D3(BJ)": 165.0, "ωB97M-V in C-PCM": 154.2}], "agreement": {"margin": 4.0, "all methods": {"on_each_member's_sign": {"agree": 4, "disagree": 0}, "on_each_pair's_order": {"agree": 3, "disagree": 0, "too_close_to_tell": 3}}, "PBE0-D3(BJ) against ωB97M-V": {"on_each_member's_sign": {"agree": 4, "disagree": 0}, "on_each_pair's_order": {"agree": 3, "disagree": 0, "too_close_to_tell": 3}, "mean_difference": -31.8, "mean_absolute_difference_as_percent_of_the_mean_size": 21.2, "mean_absolute_difference_in_changes_between_members_as_percent_of_their_mean_size": 5.8}, "r²SCAN-D4 against ωB97M-V": {"on_each_member's_sign": {"agree": 4, "disagree": 0}, "on_each_pair's_order": {"agree": 3, "disagree": 0, "too_close_to_tell": 3}, "mean_difference": -68.0, "mean_absolute_difference_as_percent_of_the_mean_size": 45.2, "mean_absolute_difference_in_changes_between_members_as_percent_of_their_mean_size": 12.8}, "LC-ωPBE-D3(BJ) against ωB97M-V": {"on_each_member's_sign": {"agree": 4, "disagree": 0}, "on_each_pair's_order": {"agree": 4, "disagree": 0, "too_close_to_tell": 2}, "mean_difference": 18.9, "mean_absolute_difference_as_percent_of_the_mean_size": 12.6, "mean_absolute_difference_in_changes_between_members_as_percent_of_their_mean_size": 11.3}, "ωB97M-V in C-PCM against ωB97M-V": {"on_each_member's_sign": {"agree": 4, "disagree": 0}, "on_each_pair's_order": {"agree": 4, "disagree": 0, "too_close_to_tell": 2}, "mean_difference": 7.97, "mean_absolute_difference_as_percent_of_the_mean_size": 5.3, "mean_absolute_difference_in_changes_between_members_as_percent_of_their_mean_size": 9.1}}}, {"quantity": "the path's highest free energy above the separate reactants at 25 °C, in kJ/mol", "methods_and_checks": ["Each cluster is a free molecule, whose name gives the bond that breaks after a dash, or as atoms 1 and 2 of its SMILES, and one step's rate isn't a film's etch rate. The functionals' values are def2-TZVPD single points by PySCF 2.15.1, in SMD water unless another continuum is named, on B3LYP-D4's structures, which a learned potential proposed, and with B3LYP-D4's vibrations. Any CCSD(T) is Psi4 1.11's DLPNO, with MP2's correction to the basis limit and ωB97M-V's solvation. The separate reactants are the cluster alone, and the etchant with its waters, each at 1 mol/L but for water, which is pure. Every method's barrier is along the path whose top is the lowest found by ωB97M-V, though it may start from a minimum beside that path, and every method's highest free energy is on that same path, which needn't be the lowest by the other methods. These calculations missed their check against measurements. ωB97M-V's barriers are 13 kJ/mol (17%) off on average for molecules in water, and order 49 of 53 clearly different pairs rightly, but its differences are about as far off as the measured ones are large. Against films' etch rates it's 27 kJ/mol (30%) off for Si, Ge and their compounds, and 44 (54%) too low for metals' oxides. It orders only 24 of 35 clear pairs of films rightly, and wrongly makes nitride faster than silica in dilute HF, and Ge slower than Si in H₂O₂.", "In our oxidations by peroxides, ωB97M-V is on average 14 kJ/mol (about 12% of the barrier) above CCSD(T) at 100 highest saddles whose O–O is over 1.7 Å, by up to 49, but on average level with it at 292 shorter ones. So a barrier with a long O–O is probably too high, and its choice between two mechanisms with unlike O–O lengths is unreliable.", "The products' complex is the lowest oxidised form that was found, which may lie further steps beyond the last saddle.", "The etchant's parts start together, and the cost of bringing them together from a dilute bath is left out."], "members": [{"member": "GeH₃–H", "ωB97M-V": 154.2, "PBE0-D3(BJ)": 122.3, "r²SCAN-D4": 85.7, "LC-ωPBE-D3(BJ)": 173.7, "CCSD(T)": 135.6, "ωB97M-V in C-PCM": 162.1}, {"member": "GeH₂(SiH₃)–H", "ωB97M-V": 152.7, "PBE0-D3(BJ)": 120.7, "r²SCAN-D4": 84.4, "LC-ωPBE-D3(BJ)": 171.5, "ωB97M-V in C-PCM": 161.2}, {"member": "GeH(SiH₃)₂–H", "ωB97M-V": 148.4, "PBE0-D3(BJ)": 116.9, "r²SCAN-D4": 80.9, "LC-ωPBE-D3(BJ)": 167.3, "ωB97M-V in C-PCM": 156.2}, {"member": "Ge(SiH₃)₃–H", "ωB97M-V": 146.5, "PBE0-D3(BJ)": 114.5, "r²SCAN-D4": 78.7, "LC-ωPBE-D3(BJ)": 165.0, "ωB97M-V in C-PCM": 154.2}], "agreement": {"margin": 4.0, "all methods": {"on_each_member's_sign": {"agree": 4, "disagree": 0}, "on_each_pair's_order": {"agree": 3, "disagree": 0, "too_close_to_tell": 3}}, "PBE0-D3(BJ) against ωB97M-V": {"on_each_member's_sign": {"agree": 4, "disagree": 0}, "on_each_pair's_order": {"agree": 3, "disagree": 0, "too_close_to_tell": 3}, "mean_difference": -31.8, "mean_absolute_difference_as_percent_of_the_mean_size": 21.2, "mean_absolute_difference_in_changes_between_members_as_percent_of_their_mean_size": 5.8}, "r²SCAN-D4 against ωB97M-V": {"on_each_member's_sign": {"agree": 4, "disagree": 0}, "on_each_pair's_order": {"agree": 3, "disagree": 0, "too_close_to_tell": 3}, "mean_difference": -68.0, "mean_absolute_difference_as_percent_of_the_mean_size": 45.2, "mean_absolute_difference_in_changes_between_members_as_percent_of_their_mean_size": 12.8}, "LC-ωPBE-D3(BJ) against ωB97M-V": {"on_each_member's_sign": {"agree": 4, "disagree": 0}, "on_each_pair's_order": {"agree": 4, "disagree": 0, "too_close_to_tell": 2}, "mean_difference": 18.9, "mean_absolute_difference_as_percent_of_the_mean_size": 12.6, "mean_absolute_difference_in_changes_between_members_as_percent_of_their_mean_size": 11.3}, "ωB97M-V in C-PCM against ωB97M-V": {"on_each_member's_sign": {"agree": 4, "disagree": 0}, "on_each_pair's_order": {"agree": 4, "disagree": 0, "too_close_to_tell": 2}, "mean_difference": 7.97, "mean_absolute_difference_as_percent_of_the_mean_size": 5.3, "mean_absolute_difference_in_changes_between_members_as_percent_of_their_mean_size": 9.1}}}]}